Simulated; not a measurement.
{"material": "P-4m2 AlInP₂(100) [zincblende (110)] on Fddd Ag₂SO₄(011)", "family": "junctions of semiconductors and insulators", "design": {"substrate": "Ag2SO4", "film": "AlInP2", "fit": 1}, "method": "One abrupt interface between two stoichiometric slabs in vacuum, at 0 K, with the film strained to the substrate. Indices are on the axes of each space group's standard setting. Each crystal was relaxed beforehand in r²SCAN+rVV10 in VASP. The learned potential PET-MAD ranked its faces and endings, and with D3 chose the arrangement, and but for magnetic metals and some other magnets set the film's thinning and inner displacements and each slab's far face, which DFT holds as they are. r²SCAN+rVV10 in our DFT code (PAW, 480 eV, dipole correction) relaxed up to 6 Å on each side of the interface, and the same atoms of each slab alone, for up to three pairs of endings. The values are those of the pair with the highest work of separation less the cost of its two cuts, which is the potential's less what the bare slabs gain in DFT. Band edges are those of the unstrained bulk crystals in HSE06, plus any spin–orbit shift from r²SCAN in VASP, lined up by the atoms' potentials in each slab's middle, and followed to the interface along any field there.", "check_against_measurements": {"summary": "The valence offsets were compared with published measurements on 103 pairs, whatever face was measured, and the conduction offsets on 40, many of them derived from measured gaps. They were 0.91 and 0.93 eV off (root mean square). Half of the valence offsets were within 0.38 eV, but 19 missed by over 1 eV, and the worst by 3.9 eV. Sorted afterwards, those with a face that is said to be made neutral by a partly filled plane, or with a warning of a field, did no better than predicting no change, and those with a gap of over 6 eV were about 1.2 eV off. The work and the dipole are unchecked. About a fifth of the library was added after this comparison: most of its magnets, ordered alloys and semimetals, every crystal of over 24 atoms, and those with Pr, Nd or a noble gas.", "properties": {"valence offset": {"bar": "missed, with a mean error in a change of 0.92 eV, against a bar of 0.35 and 1.76 for predicting no change", "least_change_taken_as_resolved": "0.95 eV"}, "conduction offset": {"bar": "missed, with a mean error in a change of 0.70 eV, against a bar of 0.35 and 1.42 for predicting no change", "least_change_taken_as_resolved": "0.95 eV"}}}, "known_limit": "Our DFT code often warns that a k-mesh, which is shifted off Γ, lacks the crystal's symmetry. For 107 bulk crystals with that warning, the HSE06 gaps were within 0.1 eV of VASP's. Its effect on the slabs is untested.", "warnings": ["Under this face, AlInP₂'s ordered cell has planes with unlike shares of In and Al, where a random alloy's are alike. So its bare levels and the values belong to this ordering and ending, and needn't be the alloy's.", "AlInP₂ is a small ordered cell, which stands for a crystal whose mixed atoms are usually disordered. Its gap and band edges may differ from a random one's by a few tenths of an eV.", "Nothing tests how far the two crystals would react in time, or whether this interface could be grown. Other faces, endings or oxygen contents can give very different values."], "caution": "Some of these results are doubtful; see the notes after them.", "substrate": {"formula": "Ag2SO4", "space_group": "Fddd", "lattice_lengths_A": [5.774, 10.155, 12.617], "face": "(011)", "cells_in_the_ending": 1, "outer_planes_before_relaxing": "Ag₂O₂, S₂O₄ at 1.4 Å, Ag₂O₂ at 2.8 Å", "on_the_relaxed_bare_face": "each element's outermost atom lies at a depth of 0.0 Å for O, 0.4 Å for Ag and 1.2 Å for S", "hse06_gap_eV": 3.16, "r2scan_rvv10_gap_without_spin_orbit_coupling_eV": 1.77, "spin_orbit_coupling_included": true, "bare_ionisation_energy_eV": 7.05, "bare_electron_affinity_eV": 3.88}, "film": {"formula": "AlInP2", "space_group": "P-4m2", "lattice_lengths_A": [4.0, 4.0, 5.688], "face": "(100)", "cells_in_the_ending": 1, "outer_planes_before_relaxing": "AlP, InP at 2.0 Å", "on_the_relaxed_bare_face": "each element's outermost atom lies at a depth of 0.0 Å for P, 0.7 Å for Al and 2.1 Å for In", "note": "The lattice lengths are the unstrained crystal's, and the bare levels the strained film's.", "hse06_gap_eV": 2.19, "r2scan_rvv10_gap_without_spin_orbit_coupling_eV": 1.84, "spin_orbit_coupling_included": true, "bare_ionisation_energy_eV": 6.0, "bare_electron_affinity_eV": 3.82}, "fit": "2 cells of AlInP₂(100) on 1 of Ag₂SO₄(011), with [001] along [100], in 46.8 Å² and 110 atoms; the film is strained by +1.5% and +1.2% in the plane and −0.8% along its normal", "values": {"valence_offset_eV": 2.22, "conduction_offset_eV": 1.24, "work_of_separation_J_per_m2": 1.65, "shortest_distance_across_A": 1.83, "interface_dipole_eV": 1.18, "alignment": "staggered (type II), with the lower conduction edge in Ag₂SO₄ and the higher valence edge in AlInP₂"}, "standard_errors": {}, "definitions": {"valence_offset_eV": "The film's valence edge less the substrate's.", "conduction_offset_eV": "The film's conduction edge less the substrate's.", "work_of_separation_J_per_m2": "The energy to part the interface into two relaxed slabs, with the film still strained.", "shortest_distance_across_A": "The shortest distance between an atom of the substrate and one of the film.", "interface_dipole_eV": "How far joining raises the film's levels against the substrate's, from where a common vacuum level puts them."}, "search": ["the learned potential PET-MAD, with D3's dispersion, relaxed 32 placings of 2 pairs of endings, and has a work of separation of 1.67 J/m² for this one", "Ag₂SO₄ ends, before relaxing and in one cell of its face, in Ag₂O₂, S₂O₄ at 1.4 Å, Ag₂O₂ at 2.8 Å", "AlInP₂ ends, before relaxing and in one cell of its face, in AlP, InP at 2.0 Å", "AlInP₂'s indices are on its ordered cell's axes, and its (100) is the (110) face of its parent zincblende"], "other_endings": ["in the same DFT with AlInP₂ ending in InP, AlP at 2.0 Å, which ranks 0.41 J/m² behind: valence offset +1.07 eV, conduction offset +0.09 eV, dipole −0.14 eV and work of separation 1.23 J/m², with a bare ionisation energy of 5.83 eV for AlInP₂ and In–O nearest across (its joined cell's furthest atom, of Ag, moved 1.24 Å; less sure, for a rearranged joined cell)"], "bonding": "shortest distance across 1.83 Å (Al–O, the film's atom first); contacts within 1.17 times their covalent radii and 0.7 Å of both atoms' shortest: Al–O 4.3 per nm² at 1.83–1.85 Å, P–Ag 4.3 per nm² at 2.29–2.36 Å", "structure": {"cell_A": [[5.774, 0.0, 0.0], [0.0, 8.098, 0.0], [0.0, 0.0, 51.2]], "symbols": "Ag Ag O O O O S S O O O O Ag Ag Ag Ag O O O O S S O O O O Ag Ag Ag Ag O O O O S S O O O O Ag Ag Ag Ag O O O O S S O O O O Ag Ag Ag Ag O O O O S S O O O O Ag Ag In P Al P In P Al P In P Al P In P Al P In P Al P In P Al P In P Al P In P Al P In P Al P In P Al P", "substrate_atoms": 70, "positions_from_the_learned_potential_A": [[1.54, 1.27, 6.94], [5.65, 5.32, 6.94], [3.51, 0.46, 6.57], [3.68, 4.51, 6.57], [1.92, 5.9, 7.52], [5.27, 1.86, 7.51], [4.42, 0.64, 7.72], [2.78, 4.69, 7.72], [5.3, 7.56, 7.87], [1.9, 3.51, 7.87], [3.56, 4.87, 8.99], [3.64, 0.82, 8.99], [5.6, 3.49, 9.24], [1.59, 7.54, 9.24], [4.36, 6.72, 10.24], [2.85, 2.67, 10.24], [0.59, 5.38, 10.53], [0.85, 1.33, 10.53], [4.93, 2.67, 11.61], [2.29, 6.72, 11.61], [1.44, 5.5, 11.75], [5.77, 1.45, 11.75], [2.29, 4.29, 11.88], [4.93, 0.24, 11.88], [0.84, 1.58, 12.96], [0.6, 5.63, 12.96], [2.89, 0.3, 13.18], [4.33, 4.35, 13.18], [1.44, 3.47, 14.27], [5.77, 7.52, 14.27], [3.49, 2.19, 14.49], [3.73, 6.24, 14.49], [2.04, 7.58, 15.56], [5.17, 3.53, 15.56], [4.33, 2.32, 15.7], [2.89, 6.37, 15.7], [5.17, 1.11, 15.84], [2.04, 5.15, 15.84], [3.73, 6.49, 16.92], [3.49, 2.44, 16.92], [5.77, 5.21, 17.14], [1.44, 1.16, 17.14], [4.33, 0.29, 18.22], [2.89, 4.34, 18.22], [0.6, 7.11, 18.44], [0.84, 3.06, 18.44], [4.93, 4.4, 19.52], [2.29, 0.35, 19.52], [1.44, 7.23, 19.66], [5.77, 3.18, 19.66], [2.29, 6.02, 19.8], [4.93, 1.97, 19.8], [0.86, 3.31, 20.88], [0.58, 7.35, 20.87], [2.99, 2.24, 21.05], [4.21, 6.24, 21.05], [1.01, 5.31, 22.2], [0.41, 1.22, 22.14], [2.56, 3.85, 23.14], [4.52, 7.84, 23.01], [2.5, 1.08, 23.27], [4.63, 5.13, 23.28], [3.89, 3.95, 23.74], [3.21, 7.98, 23.7], [4.67, 2.73, 23.4], [2.39, 6.78, 23.55], [3.62, 0.03, 25.18], [3.81, 4.03, 25.25], [0.04, 6.69, 24.82], [0.24, 2.06, 24.95], [5.24, 6.04, 44.06], [3.93, 8.06, 44.63], [2.75, 8.06, 42.57], [1.46, 6.04, 42.54], [5.65, 6.04, 40.5], [4.08, 8.07, 40.55], [2.78, 8.06, 38.55], [1.48, 6.04, 38.55], [5.66, 6.05, 36.57], [4.11, 8.07, 36.57], [2.78, 8.06, 34.58], [1.48, 6.04, 34.58], [5.66, 6.05, 32.6], [4.11, 8.07, 32.6], [2.78, 8.08, 30.61], [1.48, 6.05, 30.63], [5.69, 6.04, 28.62], [4.14, 8.06, 28.66], [2.7, 8.03, 26.77], [1.44, 6.04, 26.64], [5.24, 1.99, 44.06], [3.93, 4.01, 44.63], [2.75, 4.02, 42.57], [1.46, 1.99, 42.54], [5.65, 1.99, 40.5], [4.08, 4.02, 40.55], [2.78, 4.01, 38.55], [1.48, 1.99, 38.55], [5.66, 2.0, 36.57], [4.11, 4.03, 36.57], [2.78, 4.01, 34.58], [1.48, 1.99, 34.58], [5.66, 2.0, 32.6], [4.11, 4.03, 32.6], [2.77, 4.03, 30.61], [1.47, 2.0, 30.63], [5.63, 2.02, 28.64], [4.1, 4.06, 28.64], [2.71, 4.04, 26.7], [1.56, 1.98, 26.8]], "relaxed_positions_A": [[1.54, 1.27, 6.94], [5.65, 5.32, 6.94], [3.51, 0.46, 6.57], [3.68, 4.51, 6.57], [1.92, 5.9, 7.52], [5.27, 1.86, 7.51], [4.42, 0.64, 7.72], [2.78, 4.69, 7.72], [5.3, 7.56, 7.87], [1.9, 3.51, 7.87], [3.56, 4.87, 8.99], [3.64, 0.82, 8.99], [5.6, 3.49, 9.24], [1.59, 7.54, 9.24], [4.36, 6.72, 10.24], [2.85, 2.67, 10.24], [0.59, 5.38, 10.53], [0.85, 1.33, 10.53], [4.93, 2.67, 11.61], [2.29, 6.72, 11.61], [1.44, 5.5, 11.75], [5.77, 1.45, 11.75], [2.29, 4.29, 11.88], [4.93, 0.24, 11.88], [0.84, 1.58, 12.96], [0.6, 5.63, 12.96], [2.89, 0.3, 13.18], [4.33, 4.35, 13.18], [1.44, 3.47, 14.27], [5.77, 7.52, 14.27], [3.49, 2.19, 14.49], [3.73, 6.24, 14.49], [2.04, 7.58, 15.56], [5.17, 3.53, 15.56], [4.33, 2.32, 15.7], [2.89, 6.37, 15.7], [5.17, 1.11, 15.84], [2.04, 5.15, 15.84], [3.73, 6.49, 16.92], [3.49, 2.44, 16.92], [5.77, 5.21, 17.14], [1.44, 1.16, 17.14], [4.33, 0.29, 18.22], [2.89, 4.34, 18.22], [0.6, 7.11, 18.44], [0.84, 3.06, 18.44], [4.93, 4.4, 19.52], [2.29, 0.35, 19.52], [1.44, 7.23, 19.66], [5.77, 3.18, 19.66], [2.29, 6.02, 19.8], [4.93, 1.97, 19.8], [0.86, 3.31, 20.86], [0.58, 7.35, 20.86], [3.02, 2.2, 21.13], [4.19, 6.22, 21.11], [0.96, 5.3, 22.27], [0.46, 1.21, 22.19], [2.55, 3.84, 23.1], [4.52, 7.85, 22.96], [2.53, 1.11, 23.28], [4.59, 5.16, 23.27], [3.88, 3.94, 23.7], [3.22, 7.97, 23.67], [4.68, 2.76, 23.32], [2.38, 6.81, 23.44], [3.61, -0.03, 25.14], [3.8, 3.98, 25.21], [0.03, 6.65, 24.84], [0.16, 1.97, 24.94], [5.27, 6.02, 44.07], [3.95, 8.04, 44.64], [2.78, 8.04, 42.58], [1.48, 6.02, 42.54], [5.68, 6.02, 40.51], [4.11, 8.04, 40.56], [2.81, 8.04, 38.56], [1.51, 6.01, 38.56], [5.69, 6.02, 36.58], [4.14, 8.05, 36.58], [2.81, 8.04, 34.59], [1.51, 6.01, 34.59], [5.69, 6.02, 32.61], [4.14, 8.05, 32.61], [2.81, 8.05, 30.62], [1.5, 6.02, 30.63], [5.71, 6.01, 28.63], [4.17, 8.03, 28.64], [2.72, 7.99, 26.76], [1.46, 6.0, 26.61], [5.27, 1.97, 44.07], [3.95, 3.99, 44.64], [2.78, 3.99, 42.58], [1.48, 1.97, 42.54], [5.68, 1.97, 40.51], [4.11, 3.99, 40.56], [2.81, 3.99, 38.56], [1.51, 1.96, 38.56], [5.69, 1.97, 36.58], [4.14, 4.0, 36.58], [2.81, 3.99, 34.59], [1.51, 1.96, 34.59], [5.69, 1.97, 32.61], [4.14, 4.0, 32.61], [2.8, 4.0, 30.62], [1.5, 1.98, 30.63], [5.67, 1.98, 28.65], [4.13, 4.01, 28.63], [2.73, 4.0, 26.7], [1.56, 1.94, 26.75]], "largest_force_eV_per_A": 0.042}, "notes_on_the_results": {"warnings": ["The joined cell has rearranged, moving an atom of Ag in Ag₂SO₄ by 1.6 Å, and another search could end elsewhere."]}, "run_times": ["structure search with the learned potential PET-MAD and D3 (110 atoms): 494 s on 16 vCPUs (AMD EPYC).", "r²SCAN+rVV10 potentials and edges of a bulk crystal in our DFT code, 2 runs (4 to 14 atoms): 5 to 7 s each on 16 vCPUs (AMD EPYC).", "HSE06 band edges of a bulk crystal in our DFT code, 2 runs (4 to 14 atoms): 7 to 24 s each on 16 vCPUs (AMD EPYC).", "r²SCAN+rVV10 relaxation of a slab in our DFT code, 5 runs (40 to 110 atoms): 35 to 294 s each on 16 vCPUs (AMD EPYC, Intel Xeon).", "r²SCAN+rVV10 single point of a slab in our DFT code, 5 runs (40 to 110 atoms): 26 to 173 s each on 16 vCPUs (Intel Xeon)."]}